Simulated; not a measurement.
{"material": "Fm-3m HfO₂(111) on P-3m1 HfS₂(0001)", "family": "junctions of semiconductors and insulators", "design": {"substrate": "HfS2", "film": "HfO2 Fm-3m", "fit": 1}, "method": "One abrupt interface between two stoichiometric slabs in vacuum, at 0 K, with the film strained to the substrate. Indices are on the axes of each space group's standard setting. Each crystal was relaxed beforehand in r²SCAN+rVV10 in VASP. The learned potential PET-MAD ranked its faces and endings, and with D3 chose the arrangement, and but for magnetic metals and some other magnets set the film's thinning and inner displacements and each slab's far face, which DFT holds as they are. r²SCAN+rVV10 in our DFT code (PAW, 480 eV, dipole correction) relaxed up to 6 Å on each side of the interface, and the same atoms of each slab alone, for up to three pairs of endings. The values are those of the pair with the highest work of separation less the cost of its two cuts, which is the potential's less what the bare slabs gain in DFT. Band edges are those of the unstrained bulk crystals in HSE06, plus any spin–orbit shift from r²SCAN in VASP, lined up by the atoms' potentials in each slab's middle, and followed to the interface along any field there.", "check_against_measurements": {"summary": "The valence offsets were compared with published measurements on 103 pairs, whatever face was measured, and the conduction offsets on 40, many of them derived from measured gaps. They were 0.91 and 0.93 eV off (root mean square). Half of the valence offsets were within 0.38 eV, but 19 missed by over 1 eV, and the worst by 3.9 eV. Sorted afterwards, those with a face that is said to be made neutral by a partly filled plane, or with a warning of a field, did no better than predicting no change, and those with a gap of over 6 eV were about 1.2 eV off. The work and the dipole are unchecked. About a fifth of the library was added after this comparison: most of its magnets, ordered alloys and semimetals, every crystal of over 24 atoms, and those with Pr, Nd or a noble gas.", "properties": {"valence offset": {"bar": "missed, with a mean error in a change of 0.92 eV, against a bar of 0.35 and 1.76 for predicting no change", "least_change_taken_as_resolved": "0.95 eV"}, "conduction offset": {"bar": "missed, with a mean error in a change of 0.70 eV, against a bar of 0.35 and 1.42 for predicting no change", "least_change_taken_as_resolved": "0.95 eV"}}}, "known_limit": "Our DFT code often warns that a k-mesh, which is shifted off Γ, lacks the crystal's symmetry. For 107 bulk crystals with that warning, the HSE06 gaps were within 0.1 eV of VASP's. Its effect on the slabs is untested.", "warnings": ["Nothing tests how far the two crystals would react in time, or whether this interface could be grown. Other faces, endings or oxygen contents can give very different values."], "substrate": {"formula": "HfS2", "space_group": "P-3m1", "lattice_lengths_A": [3.63, 3.63, 5.885], "face": "(0001)", "cells_in_the_ending": 1, "outer_planes_before_relaxing": "S, Hf at 1.4 Å, S at 2.9 Å", "on_the_relaxed_bare_face": "each element's outermost atom lies at a depth of 0.0 Å for S and 1.4 Å for Hf", "hse06_gap_eV": 1.85, "r2scan_rvv10_gap_without_spin_orbit_coupling_eV": 1.33, "spin_orbit_coupling_included": true, "bare_ionisation_energy_eV": 6.81, "bare_electron_affinity_eV": 4.96}, "film": {"formula": "HfO2", "space_group": "Fm-3m", "lattice_lengths_A": [5.038, 5.038, 5.038], "face": "(111)", "cells_in_the_ending": 1, "outer_planes_before_relaxing": "O, Hf at 0.7 Å, O at 1.5 Å, O at 2.9 Å", "on_the_relaxed_bare_face": "each element's outermost atom lies at a depth of 0.0 Å for O and 0.8 Å for Hf", "note": "The lattice lengths are the unstrained crystal's, and the bare levels the strained film's.", "hse06_gap_eV": 5.43, "r2scan_rvv10_gap_without_spin_orbit_coupling_eV": 4.29, "spin_orbit_coupling_included": true, "bare_ionisation_energy_eV": 7.75, "bare_electron_affinity_eV": 2.32}, "fit": "1 cell of HfO₂(111) on 1 of HfS₂(0001), with [1-10] along [11-20], in 11.4 Å² and 33 atoms; the film is strained by +1.9% and +1.9% in the plane and −2.0% along its normal", "values": {"valence_offset_eV": -0.23, "conduction_offset_eV": 3.36, "work_of_separation_J_per_m2": 0.45, "shortest_distance_across_A": 3.24, "interface_dipole_eV": 0.71, "alignment": "straddling (type I), with the lower conduction edge in HfS₂ and the higher valence edge in HfS₂"}, "standard_errors": {}, "definitions": {"valence_offset_eV": "The film's valence edge less the substrate's.", "conduction_offset_eV": "The film's conduction edge less the substrate's.", "work_of_separation_J_per_m2": "The energy to part the interface into two relaxed slabs, with the film still strained.", "shortest_distance_across_A": "The shortest distance between an atom of the substrate and one of the film.", "interface_dipole_eV": "How far joining raises the film's levels against the substrate's, from where a common vacuum level puts them."}, "search": ["the learned potential PET-MAD, with D3's dispersion, relaxed 32 placings, and has a work of separation of 0.57 J/m² for this one", "HfS₂ ends, before relaxing and in one cell of its face, in S, Hf at 1.4 Å, S at 2.9 Å", "HfO₂ ends, before relaxing and in one cell of its face, in O, Hf at 0.7 Å, O at 1.5 Å, O at 2.9 Å"], "other_endings": [], "bonding": "shortest distance across 3.24 Å (Hf–S, the film's atom first); contacts within 1.17 times their covalent radii and 0.7 Å of both atoms' shortest: Hf–S 8.8 per nm² at 3.24 Å", "structure": {"cell_A": [[3.63, 0.0, 0.0], [-1.815, 3.144, 0.0], [0.0, 0.0, 56.0]], "symbols": "S Hf S S Hf S S Hf S S Hf S O Hf O O Hf O O Hf O O Hf O O Hf O O Hf O O Hf O", "substrate_atoms": 12, "positions_from_the_learned_potential_A": [[1.81, 1.04, 7.25], [1.81, 3.13, 8.68], [-0.0, 2.09, 10.12], [1.81, 1.05, 13.13], [0.0, 0.0, 14.56], [-0.0, 2.1, 16.0], [1.81, 1.05, 19.01], [0.0, 0.0, 20.45], [-0.0, 2.1, 21.89], [1.82, 1.11, 24.89], [0.01, 0.06, 26.32], [0.01, 2.16, 27.76], [1.83, 1.12, 48.75], [0.01, 2.16, 47.99], [0.01, 0.07, 47.29], [0.01, 2.16, 45.89], [0.01, 0.07, 45.18], [1.83, 1.11, 44.48], [0.01, 0.07, 43.01], [1.83, 1.12, 42.32], [0.01, 2.16, 41.62], [1.83, 1.12, 40.16], [0.01, 2.16, 39.47], [0.01, 0.07, 38.77], [0.01, 2.16, 37.31], [0.01, 0.07, 36.62], [1.83, 1.12, 35.92], [0.01, 0.06, 34.45], [1.83, 1.11, 33.74], [0.01, 2.16, 33.04], [1.83, 1.11, 31.65], [0.01, 2.16, 30.93], [0.01, 0.06, 30.23]], "relaxed_positions_A": [[1.81, 1.04, 7.25], [1.81, 3.13, 8.68], [-0.0, 2.09, 10.12], [1.81, 1.05, 13.13], [0.0, 0.0, 14.56], [0.0, 2.1, 16.0], [1.81, 1.05, 19.01], [0.0, 0.0, 20.45], [0.0, 2.1, 21.89], [1.82, 1.09, 24.86], [0.01, 0.04, 26.3], [0.01, 2.14, 27.73], [1.83, 1.1, 48.79], [0.01, 2.15, 48.03], [0.01, 0.06, 47.32], [0.01, 2.15, 45.93], [0.0, 0.06, 45.21], [1.83, 1.1, 44.52], [0.01, 0.06, 43.04], [1.83, 1.11, 42.35], [0.01, 2.15, 41.65], [1.83, 1.1, 40.19], [0.01, 2.15, 39.5], [0.01, 0.06, 38.8], [0.01, 2.15, 37.34], [0.01, 0.06, 36.65], [1.83, 1.1, 35.95], [0.01, 0.06, 34.48], [1.83, 1.1, 33.78], [0.01, 2.15, 33.08], [1.83, 1.1, 31.67], [0.01, 2.15, 30.97], [0.01, 0.06, 30.25]], "largest_force_eV_per_A": 0.063}, "run_times": ["structure search with the learned potential PET-MAD and D3 (33 atoms): 96 s on 16 vCPUs (AMD EPYC).", "r²SCAN+rVV10 potentials and edges of a bulk crystal in our DFT code, 2 runs (3 atoms): 5 to 7 s each on 16 vCPUs (AMD EPYC, Intel Xeon).", "HSE06 band edges of a bulk crystal in our DFT code, 2 runs (3 atoms): 8 s each on 16 vCPUs (AMD EPYC, Intel Xeon).", "r²SCAN+rVV10 relaxation of a slab in our DFT code, 3 runs (12 to 33 atoms): 11 to 145 s each on 16 vCPUs (AMD EPYC, Intel Xeon).", "r²SCAN+rVV10 single point of a slab in our DFT code, 3 runs (12 to 33 atoms): 7 to 38 s each on 16 vCPUs (AMD EPYC, Intel Xeon)."]}